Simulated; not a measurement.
{"reaction": "RuH3(O)F + SiH4 → RuH4(O) + SiH3F", "what": "Exchange of ligands in the gas: F on Ru changes places with H on the Si of SiH4.", "about": "One reaction of two uncharged molecules in the gas. The first is a precursor for atomic layer or chemical vapour deposition, a fragment of one or the product of its earlier exchanges, and the other a co-reactant, etchant, by-product or radical that it may meet. Such reactions run where doses overlap, and are only analogues of those on a surface. The reaction was listed by rule, so the same pair may react faster in another way, and its molecules may never have been made. Each is taken as a monomer, though some, such as BH3 and many of Al's, dimerise. Formulas show which atoms are joined, and no multiple bonds.", "method": {"program": "PySCF 2.15.1, in Gaussian basis sets with density fitting. Elements beyond Kr have scalar-relativistic core potentials, and lighter ones no relativity.", "search": "The learned potential OrbMol-v2 searched each molecule's shapes, conformers and spins. It sought the path from random guesses with the bonds half made, and by drawing the free molecules together, and followed each saddle down on both sides. Isomers of one complex are taken to interconvert freely.", "structures": "The lowest few forms of each molecule and the lowest path's saddles were relaxed in ωB97X-D3(BJ), in def2-TZVP with def2-SVP on C and H. So were that path's intermediates, and the reactants' complex and the deepest one where the potential binds them by over 34 kJ/mol, in one whole spin. That functional also gave the harmonic vibrations (by finite differences), the dipoles, the Mayer bond orders and the Hirshfeld charges, whose free atoms are spherical, spin-restricted Hartree–Fock ones.", "energies": "Single points on those structures in def2-TZVPD, with no counterpoise correction. ωB97M-V is the main method, and each molecule has the spin that is lowest in it. Open shells are unrestricted, and so is a singlet saddle, pair's complex or molecule with a partly filled d shell, where ωB97X-D3(BJ) finds that lower. Those states were tested for stability only in that functional, from which the others start. The d⁰ molecules of Cr, Ru and Os were tested too, unless a doubt says otherwise, but are taken as open shells only where all four functionals prefer that by 8 kJ/mol or more, since exact exchange favours it. Other singlet molecules are restricted and untested. r²SCAN has no exact exchange, and usually puts barriers too low. Spin–orbit coupling is left out, but for the levels of free O, OH and halogen atoms, which are from separate first-order PBE0 runs in our DFT code.", "CCSD(T)": "On restricted Hartree–Fock orbitals with a frozen core, in def2-TZVPP, plus MP2's change on going to def2-QZVPP. It isn't extrapolated to a complete basis. Transition metals' outer s and p shells, and the d shells of Ga to Br and In to I, are correlated in these valence bases with no counterpoise correction, which overbinds their saddles and complexes (by up to 26 kJ/mol, or 39%, in a few tests in MP2).", "thermal_terms": "Ideal gases at 1 bar, of rigid rotors with unscaled harmonic vibrations, each in one conformer. The entropy of modes under about 100 cm⁻¹ is damped by Grimme's formula. All the methods share these terms.", "rates": "Transition-state theory from the free reactants over each saddle, with Eckart's tunnelling. That is in series with their meeting, as hard spheres 5 Å across, and with the products' parting, by detailed balance with such a meeting (or for a single product, with its falling apart at kT/h). They're forward rates, in the limit of high pressure, with any complex in a steady state. An error of 10 kJ/mol changes one eightfold at 300 °C. The shared entropies' error can be tenfold too, and isn't in the spread."}, "known_errors": ["Against measurements on small molecules, ωB97M-V missed three of our five marks. Its reaction enthalpies are off by 7 kJ/mol on average (8%) in 27 cases with no transition metal, which passed, and by 20 (24%) in 14 with one, which missed. Its 16 rates of abstraction are off threefold on average, which passed. Its 12 other rates are off twentyfold, and their changes between like cases by 106%, which missed. The worst are its only two of transition metals: Ti(NMe2)4 with NH3 is ten million times too slow, for no known reason, and Fe(CO)4 with H2, which changes spin, 20,000 times too fast. Its 20 activation energies are off by 7 kJ/mol (42%), which missed. In that order CCSD(T), which lacks that Ti case, is off by 6%, 16%, elevenfold, eightfold and 21%. Four more cases have no calculated rate. Nearly all the rates are of silanes and germanes, and none is of Mo, W, Ru, Rh or Ir, nor of an exchange between centres, a silylation, an addition to an oxo or a transfer of O.", "In 47 random cases with a rate, most of them small, a separate search from other random starts gave one over ten times higher in 1 (2%), by 300,000 times, and over ten times lower in 2.", "DFT refines only the potential's lowest saddle for a stage, unless that fails. "], "molecules": {"RuH3(O)F": {"spin": "singlet", "reacting_bonds": ["Ru–F 1.88 Å, order 0.72"], "charges_e": ["Ru +0.62"], "dipole_D": 2.28, "symmetry_number": 1}, "SiH4": {"spin": "singlet", "reacting_bonds": ["Si–H 1.48 Å, order 0.96"], "charges_e": ["Si +0.29"], "dipole_D": 0.0, "symmetry_number": 12}, "RuH4(O)": {"spin": "singlet", "reacting_bonds": ["Ru–H 1.58 Å, order 0.90"], "charges_e": ["Ru +0.48"], "dipole_D": 1.12, "symmetry_number": 4}, "SiH3F": {"spin": "singlet", "reacting_bonds": ["Si–F 1.61 Å, order 1.06"], "charges_e": ["Si +0.43"], "dipole_D": 1.32, "symmetry_number": 3}}, "reaction_enthalpy_at_298_K_kJ_mol": {"ωB97M-V": -143.9, "PW6B95-D3(BJ)": -138.1, "PBE0-D3(BJ)": -138.3, "r²SCAN-D4": -132.0, "CCSD(T)": -148.2, "range": "16.2 kJ/mol, 12% of their mean size", "signs": "agree"}, "of_which_zero_point_kJ_mol": 1.9, "reaction_entropy_at_298_K_J_mol_K": 0.0, "ωB97M-V_reaction_free_energy_at_1_bar_kJ_mol": {"100 °C": -143.9, "200 °C": -143.8, "300 °C": -143.7, "400 °C": -143.6}, "paths": [{"whole_spin": "singlet", "tries": 192, "path": "The lowest found. A lower one may exist.", "stages": [{"saddle_between": "the reactants' complex and the products' complex, by descents in DFT", "imaginary_mode_cm-1": "170i", "enthalpy_over_the_free_reactants_at_298_K_kJ_mol": {"ωB97M-V": 17.0, "PW6B95-D3(BJ)": 7.1, "PBE0-D3(BJ)": 9.0, "r²SCAN-D4": 8.0, "CCSD(T)": -0.3, "range": "17.3 kJ/mol, 209% of their mean size", "signs": "too near zero to tell"}, "of_which_zero_point_kJ_mol": 8.2, "entropy_at_298_K_J_mol_K": -145.7, "parting": ["Ru–F 2.07 Å, order 0.35", "Si–H 1.74 Å, order 0.37"], "forming": ["Ru–H 1.73 Å, order 0.48", "Si–F 1.86 Å, order 0.54"], "other_bonds_between_the_two": ["Ru–Si 2.78 Å, order 0.28"], "charge_on_the_first_reactants_atoms_e": 0.02, "structure_Å": "Ru 0.00 0.00 0.00; F 1.58 -0.16 -1.33; H -0.12 1.43 -0.63; H 1.10 -0.57 0.99; H -0.41 0.78 1.29; O -1.42 -0.86 0.02; Si 2.71 0.64 -0.09; H 3.14 1.62 -1.12; H 1.14 1.24 0.36; H 3.43 -0.65 -0.01; H 3.07 1.29 1.21"}]}], "rates": {"°C": [100, 200, 300, 400], "log10_rate_constant_cm3_per_molecule_and_s": {"ωB97M-V": [-16.4, -15.7, -15.3, -14.9], "PW6B95-D3(BJ)": [-15.0, -14.7, -14.4, -14.2], "PBE0-D3(BJ)": [-15.3, -14.9, -14.5, -14.3], "r²SCAN-D4": [-15.2, -14.8, -14.5, -14.2], "CCSD(T)": [-14.0, -13.8, -13.7, -13.6], "range": [2.4, 1.9, 1.6, 1.3]}, "ωB97M-V_log10_chance_per_collision": [-7.1, -6.4, -6.0, -5.7], "ωB97M-V_limited_at_300_°C_by": "a saddle", "ωB97M-V_tunnelling_factor_at_the_highest_saddle": [1.0, 1.0, 1.0, 1.0]}, "doubts": ["Some of these results are doubtful; see the notes after them."], "notes_on_the_results": {"doubts": ["In ωB97X-D3(BJ) RuH3(O)F has a triplet form at least 107 kJ/mol lower, in which a new H–O bond has formed and a ligand has left the Ru, so it may not last."]}, "run_times": ["search over shapes, conformers and spins, with the learned potential OrbMol-v2, 4 runs (5 to 6 atoms): 13 to 25 s each on 4 vCPUs (AMD EPYC, Intel Xeon).", "ωB97X-D3(BJ) relaxations and vibrations, and single points in four functionals, in PySCF, 4 runs (6 atoms): 442 to 1,020 s each on 16 vCPUs (AMD EPYC).", "search for forms with the ligands in other places, with the learned potential OrbMol-v2, 2 runs (6 atoms): 25 to 39 s each on 4 vCPUs (AMD EPYC, Intel Xeon).", "ωB97X-D3(BJ) relaxations and vibrations, and single points in four functionals, in PySCF, 2 runs (5 atoms): 24 to 30 s each on 4 vCPUs (AMD EPYC).", "search for a reaction's path, with the learned potential OrbMol-v2, 2 runs (11 atoms): 270 to 513 s each on 16 vCPUs (AMD EPYC).", "ωB97X-D3(BJ) saddle search and vibrations, and single points in four functionals, in PySCF (11 atoms): 1,349 s on 8 vCPUs (AMD EPYC).", "CCSD(T) in a triple-zeta basis, and MP2 in that and a quadruple-zeta one, in PySCF, 2 runs (6 to 11 atoms): 100 to 1,059 s each on 8 vCPUs (AMD EPYC, Intel Xeon).", "CCSD(T) in a triple-zeta basis, and MP2 in that and a quadruple-zeta one, in PySCF, 3 runs (5 to 6 atoms): 18 to 65 s each on 4 vCPUs (AMD EPYC)."]}